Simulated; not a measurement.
{"formula": "Fr2TeO2F4", "space_group": "C2/m", "property": "elastic stiffness", "method": {"name": "r²SCAN, from the stresses under strains of about 1% with the atoms relaxed, at 0 K", "program": "dft", "known_error": "In our tests of r²SCAN on semiconductors and insulators without moments, the bulk modulus was typically 6% from the measured one (167 crystals), and the shear modulus 4%, mostly too high (57)."}, "notes": ["The constants are the independent ones, in Voigt's notation, with x along a and y in the plane of a and b.", "The first three moduli are a polycrystal's, as Hill's means of Reuss's and Voigt's bounds, and they give the sound speeds and the Debye temperature. The hydrostatic bulk modulus is a single crystal's, in the limit of zero pressure. The minimum conductivity is Cahill's estimate of what vibrations alone would carry in the same solid fully disordered, at high temperature, and isn't the crystal's.", "An elastically stable crystal can still have unstable vibrations.", "The values leave out spin–orbit coupling.", "The remaining notes are on the crystal's structure and ground state.", "Nearly all the compounds of Fr from which the hull is built are copies of like elements' compounds, so a missing competing phase is likelier than usual.", "The gap in r²SCAN is typically 20 to 30% too narrow, by our tests."], "structure": {"cell": {"a": 11.179, "b": 6.45, "c": 5.135, "beta": 92.89}, "sites": [["Fr", "4i", 0.3239, 0, 0.6934], ["Te", "2a", 0, 0, 0], ["O", "4i", 0.1409, 0, 0.1872], ["F", "8j", 0.0622, 0.2193, 0.7799]], "relaxed_in": "r²SCAN", "starting_structure": "a guess, made by putting other elements into another crystal's structure, with its cell estimated from like compounds, by learned potentials and a fit to DFT's volumes"}, "values": {"bulk_modulus_GPa": 22.2, "shear_modulus_GPa": 9.9, "young_modulus_GPa": 25.9, "poisson_ratio": 0.31, "elastically_stable": true, "elastic_constants_GPa": {"C11": 42.7, "C12": 20.9, "C13": 13.4, "C22": 41.0, "C23": 14.6, "C33": 27.1, "C44": 10.4, "C55": 10.2, "C66": 12.8, "C15": -1.8, "C25": 5.8, "C35": 1.0, "C46": 5.2}, "density_g_per_cm3": 6.12, "hydrostatic_bulk_modulus_GPa": 21.2, "bulk_modulus_bounds_GPa": [21.2, 23.2], "shear_modulus_bounds_GPa": [9.1, 10.8], "universal_anisotropy_index": 1.1, "bulk_over_shear_modulus": 2.23, "young_moduli_along_x_y_z_GPa": [28.3, 24.2, 20.8], "linear_compressibilities_along_x_y_z_per_TPa": [9.27, 11.3, 26.5], "longitudinal_sound_speed_km_per_s": 2.41, "transverse_sound_speed_km_per_s": 1.27, "mean_sound_speed_km_per_s": 1.42, "debye_temperature_K": 155, "minimum_lattice_thermal_conductivity_W_per_m_K": 0.37}, "ground_state": {"method": "r²SCAN", "program": "dft", "energy_above_hull_meV_per_atom": 0, "magnetic_order": "none"}, "run_times": {"this_property": ["r²SCAN relaxation in a fixed cell for the elastic constants, 9 runs (9 atoms, 96 k-points): from 7 s (1 step) to 51 s (7 steps) on 16 vCPUs, summing to 4.1 min."]}}